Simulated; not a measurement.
{"material": "P6₃mc MgTe(10-10) on Pbam Ca₂SnO₄(010)", "family": "junctions of semiconductors and insulators", "design": {"substrate": "Ca2SnO4", "film": "MgTe", "fit": 1}, "method": "One abrupt interface between two stoichiometric slabs in vacuum, at 0 K, with the film strained to the substrate. Indices are on the axes of each space group's standard setting. Each crystal was relaxed beforehand in r²SCAN+rVV10 in VASP. The learned potential PET-MAD ranked its faces and endings, and with D3 chose the arrangement, and but for magnetic metals and some other magnets set the film's thinning and inner displacements and each slab's far face, which DFT holds as they are. r²SCAN+rVV10 in our DFT code (PAW, 480 eV, dipole correction) relaxed up to 6 Å on each side of the interface, and the same atoms of each slab alone, for up to three pairs of endings. The values are those of the pair with the highest work of separation less the cost of its two cuts, which is the potential's less what the bare slabs gain in DFT. Band edges are those of the unstrained bulk crystals in HSE06, plus any spin–orbit shift from r²SCAN in VASP, lined up by the atoms' potentials in each slab's middle, and followed to the interface along any field there.", "check_against_measurements": {"summary": "The valence offsets were compared with published measurements on 103 pairs, whatever face was measured, and the conduction offsets on 40, many of them derived from measured gaps. They were 0.91 and 0.93 eV off (root mean square). Half of the valence offsets were within 0.38 eV, but 19 missed by over 1 eV, and the worst by 3.9 eV. Sorted afterwards, those with a face that is said to be made neutral by a partly filled plane, or with a warning of a field, did no better than predicting no change, and those with a gap of over 6 eV were about 1.2 eV off. The work and the dipole are unchecked. About a fifth of the library was added after this comparison: most of its magnets, ordered alloys and semimetals, every crystal of over 24 atoms, and those with Pr, Nd or a noble gas.", "properties": {"valence offset": {"bar": "missed, with a mean error in a change of 0.92 eV, against a bar of 0.35 and 1.76 for predicting no change", "least_change_taken_as_resolved": "0.95 eV"}, "conduction offset": {"bar": "missed, with a mean error in a change of 0.70 eV, against a bar of 0.35 and 1.42 for predicting no change", "least_change_taken_as_resolved": "0.95 eV"}}}, "warnings": ["Nothing tests how far the two crystals would react in time, or whether this interface could be grown. Other faces, endings or oxygen contents can give very different values."], "caution": "Some of these results are doubtful; see the notes after them.", "substrate": {"formula": "Ca2SnO4", "space_group": "Pbam", "lattice_lengths_A": [5.748, 9.68, 3.268], "face": "(010)", "cells_in_the_ending": 1, "outer_planes_before_relaxing": "O, Sn at 0.5 Å, O at 1.0 Å, CaO at 2.3 Å", "on_the_relaxed_bare_face": "each element's outermost atom lies at a depth of 0.0 Å for O, 0.6 Å for Sn and 2.2 Å for Ca", "hse06_gap_eV": 4.47, "r2scan_rvv10_gap_without_spin_orbit_coupling_eV": 3.46, "spin_orbit_coupling_included": true, "bare_ionisation_energy_eV": 7.9, "bare_electron_affinity_eV": 3.43}, "film": {"formula": "MgTe", "space_group": "P6_3mc", "lattice_lengths_A": [4.554, 4.554, 7.436], "face": "(10-10)", "cells_in_the_ending": 1, "outer_planes_before_relaxing": "MgTe, MgTe at 1.3 Å", "on_the_relaxed_bare_face": "each element's outermost atom lies at a depth of 0.0 Å for Te and 0.9 Å for Mg", "note": "The lattice lengths are the unstrained crystal's, and the bare levels the strained film's.", "hse06_gap_eV": 3.11, "r2scan_rvv10_gap_without_spin_orbit_coupling_eV": 3.15, "spin_orbit_coupling_included": true, "bare_ionisation_energy_eV": 6.24, "bare_electron_affinity_eV": 3.13}, "fit": "4 cells of MgTe(10-10) on 7 of Ca₂SnO₄(010), with [1-213] along [10-2], in 131.5 Å² and 276 atoms; the film is strained by +0.8% and −3.7% in the plane and +1.4% along its normal", "values": {"valence_offset_eV": 2.68, "conduction_offset_eV": 1.31, "work_of_separation_J_per_m2": 0.87, "shortest_distance_across_A": 1.98, "interface_dipole_eV": 1.01, "alignment": "staggered (type II), with the lower conduction edge in Ca₂SnO₄ and the higher valence edge in MgTe"}, "standard_errors": {"work_of_separation_J_per_m2": 0.01, "valence_offset_eV": 0.41, "conduction_offset_eV": 0.41, "interface_dipole_eV": 0.52, "shortest_distance_across_A": 0.05}, "definitions": {"valence_offset_eV": "The film's valence edge less the substrate's.", "conduction_offset_eV": "The film's conduction edge less the substrate's.", "work_of_separation_J_per_m2": "The energy to part the interface into two relaxed slabs, with the film still strained.", "shortest_distance_across_A": "The shortest distance between an atom of the substrate and one of the film.", "interface_dipole_eV": "How far joining raises the film's levels against the substrate's, from where a common vacuum level puts them.", "standard_errors": "Rough allowances for tied endings, a field in a slab, charge in r²SCAN's bands or a semimetal's gap on the k-mesh. They aren't statistical, and leave out the method's own error."}, "search": ["the learned potential PET-MAD, with D3's dispersion, relaxed 48 placings of 3 pairs of endings, and has a work of separation of 0.83 J/m² for this one", "Ca₂SnO₄ ends, before relaxing and in one cell of its face, in O, Sn at 0.5 Å, O at 1.0 Å, CaO at 2.3 Å", "MgTe ends, before relaxing and in one cell of its face, in MgTe, MgTe at 1.3 Å"], "other_endings": ["in the same DFT with Ca₂SnO₄ ending in CaO, CaO at 1.3 Å, O at 2.6 Å, which ranks 0.02 J/m² behind: valence offset +1.86 eV, conduction offset +0.50 eV, dipole +2.05 eV and work of separation 0.86 J/m², with a bare ionisation energy of 6.05 eV for Ca₂SnO₄ and Mg–O nearest across (its joined cell's furthest atom, of Mg, moved 2.25 Å; less sure, for a rearranged joined cell)", "in the same DFT with Ca₂SnO₄ ending in CaO, O at 1.4 Å, Sn at 1.9 Å, O at 2.3 Å, which ranks 0.04 J/m² behind: valence offset +2.10 eV, conduction offset +0.74 eV, dipole +2.34 eV and work of separation 0.84 J/m², with a bare ionisation energy of 6.00 eV for Ca₂SnO₄ and Mg–O nearest across (its joined cell's furthest atom, of Mg, moved 1.87 Å; less sure, for a rearranged joined cell)", "another pair of endings ties with the first, in this ranking or in the potential's alone, so its values could have come first"], "bonding": "shortest distance across 1.98 Å (Mg–O, the film's atom first); contacts within 1.17 times their covalent radii and 0.7 Å of both atoms' shortest: Mg–O 6.1 per nm² at 1.98–2.17 Å, Te–Sn 3.0 per nm² at 2.85–2.94 Å", "structure": {"cell_A": [[-6.536, 5.748, 0.0], [-9.804, -11.496, 0.0], [0.0, 0.0, 50.4]], "symbols": "Ca O O Ca O Sn O Ca O O Ca O Sn O Ca O O Ca O Sn O Ca O O Ca O Sn O Ca O O Ca O Sn O Ca O O Ca O Sn O Ca O O Ca O Sn O Ca O O Ca O Sn O Ca O O Ca O Sn O Ca O O Ca O Sn O Ca O O Ca O Sn O Ca O O Ca O Sn O Ca O O Ca O Sn O Ca O O Ca O Sn O Ca O O Ca O Sn O Ca O O Ca O Sn O Ca O O Ca O Sn O Ca O O Ca O Sn O Ca O O Ca O Sn O Ca O O Ca O Sn O Ca O O Ca O Sn O Ca O O Ca O Sn O Ca O O Ca O Sn O Ca O O Ca O Sn O Ca O O Ca O Sn O Ca O O Ca O Sn O Ca O O Ca O Sn O Ca O O Ca O Sn O Mg Te Mg Te Mg Te Mg Te Mg Te Mg Te Mg Te Mg Te Mg Te Mg Te Mg Te Mg Te Mg Te Mg Te Mg Te Mg Te Mg Te Mg Te Mg Te Mg Te Mg Te Mg Te Mg Te Mg Te Mg Te Mg Te Mg Te Mg Te Mg Te Mg Te Mg Te Mg Te Mg Te Mg Te Mg Te Mg Te Mg Te Mg Te Mg Te Mg Te", "substrate_atoms": 196, "positions_from_the_learned_potential_A": [[-13.07, -3.57, 6.55], [-11.44, -5.04, 6.55], [-11.44, -2.16, 7.53], [-6.54, -6.2, 7.67], [-13.07, -4.19, 8.99], [-11.44, -2.89, 9.43], [-6.54, -7.33, 9.9], [-13.07, -5.35, 11.19], [-11.44, -3.66, 11.3], [-11.44, -0.79, 12.4], [-13.07, -2.47, 12.51], [-13.07, -4.44, 13.79], [-11.44, -5.75, 14.27], [-6.54, -7.05, 14.74], [-13.07, -3.28, 16.03], [-11.44, -4.96, 16.14], [-11.44, -2.09, 17.24], [-6.54, -6.15, 17.35], [-13.07, -4.18, 18.63], [-11.44, -2.87, 19.11], [-6.52, -7.3, 19.57], [-13.06, -5.3, 20.82], [-11.46, -3.59, 21.0], [-11.41, -0.8, 22.42], [-13.08, -2.4, 22.35], [-13.14, -4.45, 23.43], [-11.6, -5.85, 24.02], [-6.92, -6.49, 24.41], [-9.8, -3.57, 6.55], [-8.17, -5.04, 6.55], [-8.17, -2.16, 7.53], [-9.8, -0.45, 7.67], [-9.8, -4.19, 8.99], [-8.17, -2.89, 9.43], [-9.8, -1.58, 9.9], [-9.8, -5.35, 11.19], [-8.17, -3.66, 11.3], [-8.17, -0.79, 12.4], [-9.8, -2.47, 12.51], [-9.8, -4.44, 13.79], [-8.17, -5.75, 14.27], [-9.8, -1.31, 14.74], [-9.8, -3.28, 16.03], [-8.17, -4.96, 16.14], [-8.17, -2.09, 17.24], [-9.8, -0.4, 17.35], [-9.8, -4.18, 18.63], [-8.17, -2.87, 19.11], [-9.8, -1.55, 19.59], [-9.89, -5.31, 20.76], [-8.16, -3.67, 20.97], [-8.05, -0.73, 21.93], [-9.72, -2.52, 22.36], [-10.23, -4.44, 23.47], [-8.44, -5.38, 23.69], [-9.32, -1.26, 24.51], [-3.27, -3.57, 6.55], [-8.17, 0.71, 6.55], [-8.17, 3.59, 7.53], [-3.27, -0.45, 7.67], [-9.8, 1.56, 8.99], [-8.17, 2.86, 9.43], [-3.27, -1.58, 9.9], [-9.8, 0.4, 11.19], [-8.17, 2.09, 11.3], [-1.63, -0.79, 12.4], [-3.27, -2.47, 12.51], [-9.8, 1.31, 13.79], [-8.17, 0.0, 14.27], [-3.27, -1.31, 14.74], [-3.27, -3.28, 16.03], [-8.17, 0.79, 16.14], [-8.17, 3.66, 17.24], [-3.27, -0.4, 17.35], [-9.8, 1.57, 18.63], [-8.17, 2.87, 19.11], [-3.28, -1.58, 19.62], [-9.83, 0.39, 20.91], [-8.13, 2.06, 21.01], [-1.54, -0.86, 22.04], [-3.24, -2.5, 22.28], [-9.68, 1.24, 23.42], [-8.05, 0.12, 23.74], [-2.99, -1.24, 24.43], [-6.54, -3.57, 6.55], [-4.9, -5.04, 6.55], [-4.9, -2.16, 7.53], [-6.54, -0.45, 7.67], [-6.54, -4.19, 8.99], [-4.9, -2.89, 9.43], [-6.54, -1.58, 9.9], [-6.54, -5.35, 11.19], [-4.9, -3.66, 11.3], [-4.9, -0.79, 12.4], [-6.54, -2.47, 12.51], [-6.54, -4.44, 13.79], [-11.44, -0.0, 14.27], [-6.54, -1.31, 14.74], [-6.54, -3.28, 16.03], [-4.9, -4.96, 16.14], [-4.9, -2.09, 17.24], [-6.54, -0.4, 17.35], [-6.54, -4.18, 18.63], [-4.9, -2.87, 19.11], [-6.51, -1.59, 19.56], [-6.54, -5.36, 20.76], [-4.92, -3.66, 21.02], [-4.88, -0.7, 22.18], [-6.51, -2.42, 22.21], [-7.62, -3.59, 23.79], [-11.22, -0.2, 24.36], [-6.48, -1.1, 24.4], [-6.54, 2.17, 6.55], [-4.9, 0.71, 6.55], [-4.9, 3.59, 7.53], [-6.54, 5.29, 7.67], [-6.54, 1.56, 8.99], [-4.9, 2.86, 9.43], [-6.54, 4.16, 9.9], [-6.54, 0.4, 11.19], [-4.9, 2.09, 11.3], [-14.71, -6.53, 12.4], [-6.54, 3.28, 12.51], [-6.54, 1.31, 13.79], [-4.9, 0.0, 14.27], [-6.54, 4.44, 14.74], [-6.54, 2.47, 16.03], [-4.9, 0.79, 16.14], [-4.9, 3.66, 17.24], [-6.54, 5.35, 17.35], [-6.54, 1.57, 18.63], [-4.9, 2.87, 19.11], [-6.55, 4.15, 19.56], [-6.49, 0.37, 20.67], [-4.93, 2.05, 20.99], [-14.82, -6.54, 21.86], [-6.51, 3.22, 22.19], [-6.57, 1.53, 24.08], [-4.75, 0.08, 24.05], [-6.44, 4.99, 24.77], [-3.27, 2.17, 6.55], [-1.63, 0.71, 6.55], [-11.44, -7.91, 7.53], [-13.07, -6.2, 7.67], [-3.27, 1.56, 8.99], [-11.44, -8.64, 9.43], [-13.07, -7.33, 9.9], [-3.27, 0.4, 11.19], [-11.44, -9.41, 11.3], [-11.44, -6.53, 12.4], [-13.07, -8.22, 12.51], [-3.27, 1.31, 13.79], [-1.63, -0.0, 14.27], [-13.07, -7.05, 14.74], [-3.27, 2.47, 16.03], [-1.63, 0.79, 16.14], [-11.44, -7.84, 17.24], [-13.07, -6.15, 17.35], [-3.27, 1.57, 18.63], [-11.44, -8.62, 19.11], [-13.08, -7.33, 19.6], [-3.25, 0.39, 20.85], [-11.43, -9.42, 20.96], [-11.45, -6.55, 22.08], [-13.07, -8.21, 22.11], [-3.16, 1.27, 23.34], [-1.55, 0.13, 23.77], [-13.33, -7.1, 24.07], [-9.8, -9.32, 6.55], [-14.71, -5.04, 6.55], [-8.17, -7.91, 7.53], [-9.8, -6.2, 7.67], [-9.8, -9.94, 8.99], [-8.17, -8.64, 9.43], [-9.8, -7.33, 9.9], [-9.8, -11.09, 11.19], [-8.17, -9.41, 11.3], [-8.17, -6.53, 12.4], [-9.8, -8.22, 12.51], [-9.8, -10.19, 13.79], [-14.71, -5.75, 14.27], [-9.8, -7.05, 14.74], [-9.8, -9.02, 16.03], [-14.71, -4.96, 16.14], [-8.17, -7.84, 17.24], [-9.8, -6.15, 17.35], [-9.8, -9.93, 18.63], [-8.17, -8.62, 19.11], [-9.82, -7.32, 19.58], [-9.81, -11.07, 20.73], [-8.15, -9.36, 20.99], [-8.21, -6.38, 21.95], [-9.79, -8.14, 22.17], [-9.79, -10.14, 23.28], [-14.71, -5.67, 23.64], [-9.69, -6.86, 24.48], [-11.75, -8.78, 42.92], [-6.86, 3.67, 43.85], [-15.57, -5.8, 42.35], [-12.77, -6.35, 42.16], [-11.85, -6.52, 39.52], [-9.94, -11.37, 39.65], [-8.63, -9.38, 38.22], [-12.43, -4.18, 38.19], [-12.3, -8.67, 35.58], [-7.12, 3.73, 35.61], [-15.57, -5.79, 34.22], [-12.84, -6.34, 34.19], [-11.89, -6.51, 31.57], [-0.17, 0.14, 31.61], [-8.68, -9.36, 30.16], [-12.49, -4.15, 30.34], [-12.17, -8.62, 27.55], [-7.42, 3.64, 27.82], [-15.61, -6.09, 26.62], [-12.7, -6.05, 26.74], [-2.77, -1.59, 42.92], [-7.68, -0.64, 43.85], [-6.58, 1.39, 42.35], [-3.78, 0.83, 42.16], [-2.86, 0.66, 39.52], [-7.48, 1.56, 39.65], [-6.17, 3.55, 38.22], [-3.44, 3.0, 38.19], [-3.31, -1.48, 35.58], [-7.93, -0.58, 35.61], [-6.58, 1.39, 34.22], [-3.85, 0.85, 34.19], [-2.91, 0.67, 31.57], [-7.53, 1.57, 31.61], [-6.16, 3.51, 30.32], [-13.23, -8.48, 30.16], [-3.18, -1.82, 26.3], [-7.92, -0.52, 27.58], [-6.67, 1.61, 26.17], [-4.13, 0.79, 26.79], [-10.12, -0.16, 42.92], [-8.5, -4.95, 43.85], [-7.4, -2.92, 42.35], [-4.6, -3.48, 42.16], [-3.68, -3.65, 39.52], [-8.3, -2.75, 39.65], [-6.99, -0.76, 38.22], [-4.26, -1.31, 38.19], [-10.67, -0.05, 35.58], [-8.75, -4.89, 35.61], [-7.4, -2.92, 34.22], [-4.67, -3.46, 34.19], [-3.72, -3.64, 31.57], [-8.34, -2.74, 31.61], [-6.86, -0.78, 30.19], [-4.17, -1.34, 30.13], [-10.64, -0.18, 27.85], [-8.51, -4.81, 27.43], [-7.74, -2.44, 25.39], [-5.03, -3.83, 26.24], [-10.94, -4.47, 42.92], [-9.31, -9.26, 43.85], [-8.22, -7.23, 42.35], [-11.95, -2.04, 42.16], [-11.03, -2.21, 39.52], [-9.12, -7.06, 39.65], [-7.81, -5.07, 38.22], [-5.08, -5.62, 38.19], [-11.48, -4.36, 35.58], [-9.57, -9.2, 35.61], [-8.22, -7.23, 34.22], [-12.02, -2.02, 34.19], [-11.08, -2.2, 31.57], [-9.16, -7.05, 31.61], [-7.85, -5.04, 30.11], [-5.15, -5.61, 30.35], [-11.07, -4.25, 27.96], [-9.49, -9.23, 27.47], [-8.17, -7.22, 25.91], [-11.96, -2.17, 26.49]], "relaxed_positions_A": [[-13.07, -3.57, 6.55], [-11.44, -5.04, 6.55], [-11.44, -2.16, 7.53], [-6.54, -6.2, 7.67], [-13.07, -4.19, 8.99], [-11.44, -2.89, 9.43], [-6.54, -7.33, 9.9], [-13.07, -5.35, 11.19], [-11.44, -3.66, 11.3], [-11.44, -0.79, 12.4], [-13.07, -2.47, 12.51], [-13.07, -4.44, 13.79], [-11.44, -5.75, 14.27], [-6.54, -7.05, 14.74], [-13.07, -3.28, 16.03], [-11.44, -4.96, 16.14], [-11.44, -2.09, 17.24], [-6.54, -6.15, 17.35], [-13.07, -4.18, 18.63], [-11.44, -2.87, 19.11], [-6.53, -7.29, 19.55], [-13.06, -5.3, 20.86], [-11.46, -3.59, 20.99], [-11.41, -0.81, 22.41], [-13.08, -2.41, 22.35], [-13.15, -4.46, 23.4], [-11.6, -5.88, 24.02], [-6.92, -6.51, 24.39], [-9.8, -3.57, 6.55], [-8.17, -5.04, 6.55], [-8.17, -2.16, 7.53], [-9.8, -0.45, 7.67], [-9.8, -4.19, 8.99], [-8.17, -2.89, 9.43], [-9.8, -1.58, 9.9], [-9.8, -5.35, 11.19], [-8.17, -3.66, 11.3], [-8.17, -0.79, 12.4], [-9.8, -2.47, 12.51], [-9.8, -4.44, 13.79], [-8.17, -5.75, 14.27], [-9.8, -1.31, 14.74], [-9.8, -3.28, 16.03], [-8.17, -4.96, 16.14], [-8.17, -2.09, 17.24], [-9.8, -0.4, 17.35], [-9.8, -4.18, 18.63], [-8.17, -2.87, 19.11], [-9.8, -1.55, 19.57], [-9.89, -5.32, 20.79], [-8.16, -3.67, 20.96], [-8.05, -0.73, 21.95], [-9.7, -2.54, 22.38], [-10.24, -4.47, 23.44], [-8.44, -5.4, 23.71], [-9.33, -1.31, 24.47], [-3.27, -3.57, 6.55], [-8.17, 0.71, 6.55], [-8.17, 3.59, 7.53], [-3.27, -0.45, 7.67], [-9.8, 1.56, 8.99], [-8.17, 2.86, 9.43], [-3.27, -1.58, 9.9], [-9.8, 0.4, 11.19], [-8.17, 2.09, 11.3], [-1.63, -0.79, 12.4], [-3.27, -2.47, 12.51], [-9.8, 1.31, 13.79], [-8.17, 0.0, 14.27], [-3.27, -1.31, 14.74], [-3.27, -3.28, 16.03], [-8.17, 0.79, 16.14], [-8.17, 3.66, 17.24], [-3.27, -0.4, 17.35], [-9.8, 1.57, 18.63], [-8.17, 2.87, 19.11], [-3.27, -1.57, 19.59], [-9.82, 0.38, 20.96], [-8.13, 2.07, 20.99], [-1.54, -0.87, 22.06], [-3.24, -2.52, 22.32], [-9.68, 1.2, 23.41], [-8.05, 0.1, 23.77], [-2.99, -1.24, 24.44], [-6.54, -3.57, 6.55], [-4.9, -5.04, 6.55], [-4.9, -2.16, 7.53], [-6.54, -0.45, 7.67], [-6.54, -4.19, 8.99], [-4.9, -2.89, 9.43], [-6.54, -1.58, 9.9], [-6.54, -5.35, 11.19], [-4.9, -3.66, 11.3], [-4.9, -0.79, 12.4], [-6.54, -2.47, 12.51], [-6.54, -4.44, 13.79], [-11.44, 0.0, 14.27], [-6.54, -1.31, 14.74], [-6.54, -3.28, 16.03], [-4.9, -4.96, 16.14], [-4.9, -2.09, 17.24], [-6.54, -0.4, 17.35], [-6.54, -4.18, 18.63], [-4.9, -2.87, 19.11], [-6.51, -1.58, 19.54], [-6.54, -5.36, 20.79], [-4.91, -3.66, 21.01], [-4.87, -0.72, 22.18], [-6.51, -2.42, 22.22], [-7.64, -3.6, 23.76], [-11.22, -0.26, 24.37], [-6.47, -1.12, 24.37], [-6.54, 2.17, 6.55], [-4.9, 0.71, 6.55], [-4.9, 3.59, 7.53], [-6.54, 5.29, 7.67], [-6.54, 1.56, 8.99], [-4.9, 2.86, 9.43], [-6.54, 4.16, 9.9], [-6.54, 0.4, 11.19], [-4.9, 2.09, 11.3], [-14.71, -6.53, 12.4], [-6.54, 3.28, 12.51], [-6.54, 1.31, 13.79], [-4.9, 0.0, 14.27], [-6.54, 4.44, 14.74], [-6.54, 2.47, 16.03], [-4.9, 0.79, 16.14], [-4.9, 3.66, 17.24], [-6.54, 5.35, 17.35], [-6.54, 1.57, 18.63], [-4.9, 2.87, 19.11], [-6.55, 4.16, 19.53], [-6.5, 0.36, 20.7], [-4.93, 2.05, 20.97], [-14.82, -6.56, 21.87], [-6.51, 3.21, 22.2], [-6.56, 1.53, 24.04], [-4.75, 0.07, 24.06], [-6.44, 4.96, 24.76], [-3.27, 2.17, 6.55], [-1.63, 0.71, 6.55], [-11.44, -7.91, 7.53], [-13.07, -6.2, 7.67], [-3.27, 1.56, 8.99], [-11.44, -8.64, 9.43], [-13.07, -7.33, 9.9], [-3.27, 0.4, 11.19], [-11.44, -9.41, 11.3], [-11.44, -6.53, 12.4], [-13.07, -8.22, 12.51], [-3.27, 1.31, 13.79], [-1.63, 0.0, 14.27], [-13.07, -7.05, 14.74], [-3.27, 2.47, 16.03], [-1.63, 0.79, 16.14], [-11.44, -7.84, 17.24], [-13.07, -6.15, 17.35], [-3.27, 1.57, 18.63], [-11.44, -8.62, 19.11], [-13.08, -7.32, 19.58], [-3.25, 0.38, 20.88], [-11.43, -9.42, 20.95], [-11.46, -6.57, 22.08], [-13.08, -8.23, 22.12], [-3.16, 1.25, 23.32], [-1.55, 0.11, 23.8], [-13.33, -7.12, 24.06], [-9.8, -9.32, 6.55], [-14.71, -5.04, 6.55], [-8.17, -7.91, 7.53], [-9.8, -6.2, 7.67], [-9.8, -9.94, 8.99], [-8.17, -8.64, 9.43], [-9.8, -7.33, 9.9], [-9.8, -11.09, 11.19], [-8.17, -9.41, 11.3], [-8.17, -6.53, 12.4], [-9.8, -8.22, 12.51], [-9.8, -10.19, 13.79], [-14.71, -5.75, 14.27], [-9.8, -7.05, 14.74], [-9.8, -9.02, 16.03], [-14.71, -4.96, 16.14], [-8.17, -7.84, 17.24], [-9.8, -6.15, 17.35], [-9.8, -9.93, 18.63], [-8.17, -8.62, 19.11], [-9.82, -7.31, 19.55], [-9.82, -11.08, 20.76], [-8.16, -9.36, 20.98], [-8.22, -6.39, 21.95], [-9.8, -8.15, 22.2], [-9.79, -10.17, 23.26], [-14.71, -5.69, 23.66], [-9.69, -6.9, 24.45], [-11.76, -8.76, 42.92], [-6.87, 3.7, 43.85], [-15.58, -5.77, 42.35], [-12.77, -6.33, 42.15], [-11.85, -6.5, 39.52], [-9.94, -11.35, 39.65], [-8.63, -9.36, 38.22], [-12.43, -4.16, 38.19], [-12.31, -8.65, 35.57], [-7.12, 3.75, 35.61], [-15.58, -5.77, 34.22], [-12.84, -6.31, 34.19], [-11.9, -6.49, 31.57], [-0.18, 0.16, 31.61], [-8.7, -9.34, 30.16], [-12.49, -4.13, 30.3], [-12.16, -8.62, 27.54], [-7.43, 3.65, 27.86], [-15.6, -6.13, 26.62], [-12.68, -6.04, 26.71], [-2.77, -1.57, 42.92], [-7.68, -0.62, 43.85], [-6.59, 1.41, 42.35], [-3.79, 0.85, 42.15], [-2.86, 0.68, 39.52], [-7.49, 1.59, 39.65], [-6.18, 3.57, 38.22], [-3.45, 3.03, 38.19], [-3.32, -1.46, 35.57], [-7.94, -0.56, 35.61], [-6.59, 1.41, 34.22], [-3.86, 0.87, 34.19], [-2.91, 0.69, 31.57], [-7.53, 1.59, 31.61], [-6.14, 3.54, 30.35], [-13.22, -8.47, 30.13], [-3.16, -1.79, 26.34], [-7.9, -0.47, 27.5], [-6.66, 1.7, 26.12], [-4.14, 0.83, 26.74], [-10.12, -0.14, 42.92], [-8.5, -4.93, 43.85], [-7.41, -2.9, 42.35], [-4.6, -3.46, 42.15], [-3.68, -3.63, 39.52], [-8.31, -2.73, 39.65], [-7.0, -0.74, 38.22], [-4.26, -1.29, 38.19], [-10.67, -0.03, 35.57], [-8.76, -4.87, 35.61], [-7.41, -2.9, 34.22], [-4.67, -3.44, 34.19], [-3.73, -3.62, 31.57], [-8.35, -2.72, 31.61], [-6.87, -0.75, 30.19], [-4.19, -1.32, 30.1], [-10.61, -0.1, 27.86], [-8.5, -4.81, 27.37], [-7.75, -2.47, 25.39], [-5.02, -3.82, 26.17], [-10.94, -4.45, 42.92], [-9.32, -9.24, 43.85], [-8.22, -7.21, 42.35], [-11.96, -2.02, 42.15], [-11.03, -2.19, 39.52], [-9.12, -7.04, 39.65], [-7.81, -5.05, 38.22], [-5.08, -5.6, 38.19], [-11.49, -4.34, 35.57], [-9.57, -9.18, 35.61], [-8.22, -7.21, 34.22], [-12.03, -2.0, 34.19], [-11.08, -2.18, 31.57], [-9.17, -7.03, 31.61], [-7.86, -5.02, 30.11], [-5.16, -5.59, 30.33], [-11.05, -4.25, 27.97], [-9.49, -9.26, 27.42], [-8.18, -7.26, 25.89], [-11.94, -2.13, 26.52]], "largest_force_eV_per_A": 0.057}, "notes_on_the_results": {"warnings": ["The joined cell has rearranged, moving an atom of O in Ca₂SnO₄ by 1.4 Å and an atom of Mg in MgTe by 1.3 Å, and another search could end elsewhere."]}, "run_times": ["structure search with the learned potential PET-MAD and D3 (276 atoms): 694 s on 16 vCPUs (AMD EPYC).", "r²SCAN+rVV10 potentials and edges of a bulk crystal in our DFT code, 2 runs (4 to 14 atoms): 13 to 17 s each on 16 vCPUs (AMD EPYC, Intel Xeon).", "HSE06 band edges of a bulk crystal in our DFT code, 2 runs (4 to 14 atoms): 11 to 13 s each on 16 vCPUs (AMD EPYC).", "r²SCAN+rVV10 relaxation of a slab in our DFT code, 7 runs (80 to 276 atoms): 91 to 3,034 s each on 16 vCPUs (Intel Xeon).", "r²SCAN+rVV10 single point of a slab in our DFT code, 3 runs (276 atoms): 399 to 458 s each on 60 vCPUs (AMD EPYC, Intel Xeon).", "r²SCAN+rVV10 single point of a slab in our DFT code, 4 runs (80 to 196 atoms): 99 to 622 s each on 16 vCPUs (Intel Xeon)."]}